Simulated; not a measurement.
{"formula": "Ca2NiH4", "space_group": "C2/c", "property": "orbital make-up of the electronic states", "method": {"name": "r²SCAN, with Löwdin's projections of the states", "program": "our DFT code", "known_error": "In our tests on 61 crystals, our DFT code and VASP agreed within 0.05 eV on a centre and 1 point on a share nine times in ten, but another choice of orbitals often changes a share by 10 to 60% of itself, and typically moves a centre by 0.1 eV, or by 0.3 for an early metal's d and 0.7 for a metal's p."}, "notes": ["Our DFT code projects the states on free atoms' orbitals, made orthogonal by Löwdin's method, and our own script averages over energy, so counts and shares are approximate.", "A shell's centre is the mean energy of the middle 80% of its filled states, over all its element's atoms, and its marks are the means around their 10% and 90% points. Its count includes its share of the bonds, so a formally empty shell has one too.", "Energies are from the valence-band top, and states are counted down to −12 eV. A shell may have gaps between its marks, so its centre is a mean and needn't be a level. Weight in a distant band can pull a mark far out, and the centre too.", "The shares of the highest filled and the lowest empty state are means over any states that are degenerate with them. Those within 0.3 eV can differ, since a flatter band nearby can outweigh that state.", "The rest of the states lies in shells that aren't named, such as most elements' outer s, or in no orbital, as between the atoms. Most metals' empty p shells aren't projected on, so their neighbours' counts and shares take in part of that weight.", "The empty d shell of Ca is projected on for the shares, and not for the counts.", "The d shell of Ca is wide enough to take in part of the neighbours' states, so its weight in the filled states can be too high.", "The remaining notes are on the crystal's structure and ground state.", "The gap in r²SCAN is typically 20 to 30% too narrow, by our tests."], "structure": {"cell": {"a": 15.273, "b": 7.025, "c": 7.095, "beta": 111.12}, "sites": [["Ca", "4e", 0, -0.0023, 0.25], ["Ca", "4e", 0, 0.5079, 0.25], ["Ca", "8f", 0.2413, 0.0082, 0.9184], ["Ni", "8f", 0.1165, 0.2315, 0.0857], ["H", "8f", 0.008, 0.2668, 0.025], ["H", "8f", 0.1272, 0.0063, 0.0926], ["H", "8f", 0.1376, 0.2842, 0.8889], ["H", "8f", 0.1864, 0.3189, 0.2896]], "relaxed_in": "r²SCAN", "starting_structure": "a guess, made by putting other elements into another crystal's structure, and relaxing or resizing it with learned potentials"}, "values": {"filled_shells": {"Ni 3d": {"electrons_per_atom": 9.1, "centre_eV": -1.12, "lower_mark_eV": -3.5, "upper_mark_eV": -0.3}, "H 1s": {"electrons_per_atom": 1.5, "centre_eV": -4.36, "lower_mark_eV": -6.3, "upper_mark_eV": -1.6}}, "shares_within_0.3_eV_of_the_valence_band_top_percent": {"Ni 3d": 62, "Ca 3d": 16, "H 1s": 15, "the rest": 8}, "shares_within_0.3_eV_of_the_conduction_band_bottom_percent": {"Ca 3d": 67, "Ni 3d": 13, "H 1s": 4, "the rest": 16}, "shares_of_the_highest_filled_state_percent": {"Ni 3d": 63, "H 1s": 18, "Ca 3d": 12, "the rest": 7}, "shares_of_the_lowest_empty_state_percent": {"Ca 3d": 67, "Ni 3d": 13, "H 1s": 4, "the rest": 17}}, "ground_state": {"method": "r²SCAN", "program": "our DFT code", "energy_above_hull_meV_per_atom": 10, "magnetic_order": "none"}, "run_times": {"this_property": ["Our DFT code, r²SCAN single point with density of states, 2 runs (28 atoms, 4×4×4 k-mesh, 9×9×9 k-mesh for the density of states): 78 s to 1.9 min each on 16 vCPUs (Intel Xeon).", "Of these, the runs added for the analysis of the shells (methods run: r²SCAN) used 31 vCPU-minutes.", "Of these, the runs added for the analysis of the band edges (methods run: r²SCAN) used 21 vCPU-minutes.", "A calculation may also rest on runs that weren't added for it."]}}